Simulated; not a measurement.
{"formula": "LaMnGa4", "space_group": "Cmcm", "property": "orbital make-up of the electronic states", "method": {"name": "r²SCAN, with Löwdin's projections of the states", "program": "our DFT code", "known_error": "In our tests on 61 crystals, our DFT code and VASP agreed within 0.05 eV on a centre and 1 point on a share nine times in ten, but another choice of orbitals often changes a share by 10 to 60% of itself, and typically moves a centre by 0.1 eV, or by 0.3 for an early metal's d and 0.7 for a metal's p."}, "notes": ["Our DFT code projects the states on free atoms' orbitals, made orthogonal by Löwdin's method, and our own script averages over energy, so counts and shares are approximate.", "A shell's centre is the mean energy of the middle 80% of its filled states, over all its element's atoms, and its marks are the means around their 10% and 90% points. Its count includes its share of the bonds, so a formally empty shell has one too.", "Energies are from the Fermi level, and states are counted down to −12 eV, or −17 for La 5d, Ga 4s and Ga 4p. A shell may have gaps between its marks, so its centre is a mean and needn't be a level. Weight in a distant band can pull a mark far out, and the centre too.", "Densities of states are of both spins, and are converged to about 5%, except beside narrow peaks and in dips. Those at the Fermi level are averaged over about 0.1 eV, so beside a steep edge they take in its tail.", "The rest of the states lies in shells that aren't named, such as most elements' outer s, or in no orbital, as between the atoms. Most metals' empty p shells aren't projected on, so their neighbours' counts and shares take in part of that weight.", "The d shell of La is wide enough to take in part of the neighbours' states, so its weight in the filled states and at the Fermi level can be too high.", "The f shell of La is empty in the free atom, so its count is mixed in from other states, and its weight in the filled states and at the Fermi level depends much on the projection.", "The remaining notes are on the crystal's structure and ground state.", "r²SCAN can give a metal moments that are too large, or that the real one lacks, and can choose the wrong order."], "values": {"filled_shells": {"La 5d": {"electrons_per_atom": 2.4, "centre_eV": -2.6, "lower_mark_eV": -6.7, "upper_mark_eV": -0.5}, "La 4f": {"electrons_per_atom": 0.2, "centre_eV": -1.43, "lower_mark_eV": -4.6, "upper_mark_eV": -0.1}, "Mn 3d": {"electrons_per_atom": 5.6, "centre_eV": -2.9, "lower_mark_eV": -4.3, "upper_mark_eV": -1.0}, "Ga 4s": {"electrons_per_atom": 1.2, "centre_eV": -6.09, "lower_mark_eV": -9.2, "upper_mark_eV": -2.2}, "Ga 4p": {"electrons_per_atom": 2.0, "centre_eV": -3.06, "lower_mark_eV": -7.7, "upper_mark_eV": -0.7}}, "states_at_the_fermi_level_per_eV_per_atom": 0.43, "mean_states_per_eV_per_atom_in_ranges_from_the_fermi_level": {"−1.5 to 0 eV": 0.48, "−0.3 to 0 eV": 0.43, "0 to 0.3 eV": 0.4, "0 to 1.5 eV": 0.52}, "shares_at_the_fermi_level_percent": {"Ga 4p": 41, "Mn 3d": 23, "La 5d": 18, "Ga 4s": 9, "La 4f": 5, "the rest": 4}, "states_at_the_fermi_level_per_eV_per_atom_of_its_element": {"La 5d": 0.48, "La 4f": 0.12, "Mn 3d": 0.6, "Ga 4s": 0.056, "Ga 4p": 0.27}}, "structure": {"cell": {"a": 4.314, "b": 16.41, "c": 6.575}, "sites": [["La", "4c", 0, 0.3887, 0.25], ["Mn", "4c", 0, 0.7274, 0.25], ["Ga", "4a", 0, 0, 0], ["Ga", "4c", 0, 0.576, 0.25], ["Ga", "8f", 0, 0.1783, 0.0556]], "relaxed_in": "r²SCAN", "starting_structure": "a guess, made by putting other elements into a known structure and scaling its cell"}, "ground_state": {"method": "r²SCAN", "program": "our DFT code", "energy_above_hull_meV_per_atom": 97, "magnetic_order": "antiferromagnetic"}, "notes_on_the_results": {"notes": ["Within 1.5 eV of the Fermi level the density of states, per eV and atom and averaged over about 0.1 eV, is highest (0.84) at the upper end of that range. Within 1.5 eV of the Fermi level it is lowest (0.38) at +0.55 eV."]}, "run_times": {"this_property": ["Our DFT code, r²SCAN single point with density of states (24 atoms, 144 k-points, 600-point k-mesh for the density of states, spin-polarised): 2.6 min on 16 vCPUs (AMD EPYC)."]}}